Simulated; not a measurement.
{"series": "Local modes of N_O–Ta_Hf in polar orthorhombic HfO₂, by charge", "what_changes": "the charge", "about": "These values are gathered from the members' own records, and the series may have further members that aren't given here. A pair of members is compared in the methods that have both. The methods disagree on it if two put it in opposite orders, each by more than any stated margin, and it's otherwise too close to tell if one is within that margin. Signs are counted likewise. A percentage is null where the mean size is within the margin. Agreement between methods doesn't show that they're right.", "quantities": [{"quantity": "the harmonic wavenumber of the highest local vibrational mode of the defect's light atoms and their neighbours, in cm⁻¹", "methods_and_checks": ["Plane-wave PAW DFT in VASP, by finite displacements, in cells of 64 to 224 sites. Each method relaxes the defect itself, on one fixed lattice. A mode counts as local only outside the host's phonon bands, so a defect with none may still vibrate faster than one whose mode lies in a gap between them. Another method's value is for the mode that is highest in r²SCAN, though it may not be that method's own highest. It's r²SCAN's value times their ratio, which may be from a smaller cell or fewer k-points. A small v is a vacancy. For modes of heavier atoms, r²SCAN passed a check against 45 measured lines in semiconductors, with none in an oxide. It found no mode for one. Its harmonic values of the rest were 2.0% off on average and 9% at worst, and its changes between defects in one host were 8% off, with the right sign in 269 of the 270 that were over 3%. HSE06 was about 2% off, and PBEsol and RPBE 3 to 4% too low."], "members": [{"member": "0", "note": "In r²SCAN it lies 2% above the host's phonon bands, but so near them that the longest longitudinal optical waves, which the cell lacks, may reach it. The light atom with the largest share is N (55%), which is nearest to Ta at 1.97 Å and Hf at 2.11 Å.", "r²SCAN": 804.0, "HSE06": 810.0, "PBEsol": 780.0, "RPBE": 789.0}, {"member": "+1", "note": "In r²SCAN no such mode was found."}, {"member": "+2", "note": "In r²SCAN it lies 3% above the host's phonon bands, but so near them that the longest longitudinal optical waves, which the cell lacks, may reach it. The light atom with the largest share is N (42%), which is nearest to O at 1.55 Å and Ta at 2.12 Å.", "r²SCAN": 814.0, "HSE06": 866.0, "PBEsol": 817.0, "RPBE": 797.0}], "agreement": {"margin": 10.0, "all methods": {"on_each_member's_sign": {"agree": 2, "disagree": 0}, "on_each_pair's_order": {"agree": 0, "disagree": 0, "too_close_to_tell": 1}}, "HSE06 against r²SCAN": {"on_each_member's_sign": {"agree": 2, "disagree": 0}, "on_each_pair's_order": {"agree": 0, "disagree": 0, "too_close_to_tell": 1}, "mean_difference": 29.0, "mean_absolute_difference_as_percent_of_the_mean_size": 3.6, "mean_absolute_difference_in_changes_between_members_as_percent_of_their_mean_size": null}, "PBEsol against r²SCAN": {"on_each_member's_sign": {"agree": 2, "disagree": 0}, "on_each_pair's_order": {"agree": 0, "disagree": 0, "too_close_to_tell": 1}, "mean_difference": -10.5, "mean_absolute_difference_as_percent_of_the_mean_size": 1.7, "mean_absolute_difference_in_changes_between_members_as_percent_of_their_mean_size": null}, "RPBE against r²SCAN": {"on_each_member's_sign": {"agree": 2, "disagree": 0}, "on_each_pair's_order": {"agree": 0, "disagree": 0, "too_close_to_tell": 1}, "mean_difference": -16.0, "mean_absolute_difference_as_percent_of_the_mean_size": 2.0, "mean_absolute_difference_in_changes_between_members_as_percent_of_their_mean_size": null}}}]}